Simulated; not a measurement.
{"formula": "Sr2Zn2Sb2O", "space_group": "P6_3/mmc", "property": "elastic stiffness", "method": {"name": "r²SCAN, from the stresses under strains of about 1% with the atoms relaxed, at 0 K", "program": "dft", "known_error": "In our tests of r²SCAN on semiconductors and insulators without moments, the bulk modulus was typically 6% from the measured one (167 crystals), and the shear modulus 4%, mostly too high (57)."}, "notes": ["The constants are the independent ones, in Voigt's notation, with x along a and y in the plane of a and b.", "The first three moduli are a polycrystal's, as Hill's means of Reuss's and Voigt's bounds, and they give the sound speeds and the Debye temperature. The hydrostatic bulk modulus is a single crystal's, in the limit of zero pressure. The minimum conductivity is Cahill's estimate of what vibrations alone would carry in the same solid fully disordered, at high temperature, and isn't the crystal's.", "An elastically stable crystal can still have unstable vibrations.", "The values leave out spin–orbit coupling.", "The remaining notes are on the crystal's structure and ground state.", "The gap of an oxide of Zn, Cd, In or tetravalent Sn in r²SCAN is often half the real one.", "With spin–orbit coupling a gap in r²SCAN is usually too narrow, so it needn't be nearer the real one than the gap without."], "values": {"bulk_modulus_GPa": 54.8, "shear_modulus_GPa": 34.6, "young_modulus_GPa": 85.7, "poisson_ratio": 0.24, "elastically_stable": true, "elastic_constants_GPa": {"C11": 107, "C12": 44.3, "C13": 28.2, "C33": 84.6, "C44": 38.1}, "density_g_per_cm3": 5.55, "hydrostatic_bulk_modulus_GPa": 54.1, "bulk_modulus_bounds_GPa": [54.1, 55.6], "shear_modulus_bounds_GPa": [34.3, 34.8], "universal_anisotropy_index": 0.09, "bulk_over_shear_modulus": 1.59, "young_moduli_along_x_y_z_GPa": [85.5, 85.5, 74.1], "linear_compressibilities_along_x_y_z_per_TPa": [5.02, 5.02, 8.47], "longitudinal_sound_speed_km_per_s": 4.27, "transverse_sound_speed_km_per_s": 2.5, "mean_sound_speed_km_per_s": 2.77, "debye_temperature_K": 285, "minimum_lattice_thermal_conductivity_W_per_m_K": 0.62}, "structure": {"cell": {"a": 4.458, "c": 19.675}, "sites": [["Sr", "2a", 0, 0, 0], ["Sr", "2b", 0, 0, 0.25], ["Zn", "4f", "1/3", "2/3", 0.1478], ["Sb", "4f", "1/3", "2/3", 0.6098], ["O", "2c", "1/3", "2/3", 0.25]], "relaxed_in": "r²SCAN", "starting_structure": "a guess, made by putting other elements into another crystal's structure, and relaxing or resizing it with learned potentials"}, "ground_state": {"method": "r²SCAN", "program": "dft", "energy_above_hull_meV_per_atom": 0, "magnetic_order": "none"}, "run_times": {"this_property": ["r²SCAN relaxation in a fixed cell for the elastic constants, 5 runs (14 atoms, 243 k-points): from 9 s (2 steps) to 44 s (4 steps) on 16 vCPUs (AMD EPYC), summing to 2.0 min.", "r²SCAN single point for the elastic constants (14 atoms, 243 k-points): 22 s on 4 vCPUs (AMD EPYC).", "Together these used 34 vCPU-minutes."]}}